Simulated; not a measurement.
{"formula": "V9Ir", "space_group": "C2/m", "property": "plasma frequency and Fermi velocity", "method": {"name": "r²SCAN", "program": "The DFT code and BoltzTraP2 26.3.1", "known_error": "In our tests on 28 metals, its plasma frequencies missed the measured ones by 13% in the median and were mostly too high, most of all in the magnets Fe and FeSn, at 1.7 and 2.6 times the measured."}, "notes": ["BoltzTraP2 interpolated the bands from 11284 irreducible k-points. The sums over the Fermi surface are at 300 K, without spin–orbit coupling. The plasma frequency is Drude's, unscreened. All electrons are taken to have one mean free path λ, which isn't calculated. Correlations that make electrons heavier are left out."], "values": {"plasma_frequency_eV": 4.73, "rms_fermi_velocity_1e5_m_per_s": 3.15, "resistivity_times_mean_free_path_1e-16_ohm_m2": 7.76, "lowest_plasma_frequency_eV": 4.43, "highest_plasma_frequency_eV": 5.15, "resistivity_times_mean_free_path_along_best_axis_1e-16_ohm_m2": 7.01, "resistivity_times_mean_free_path_along_worst_axis_1e-16_ohm_m2": 8.35}, "structure": {"cell": {"a": 12.595, "b": 4.237, "c": 5.163, "beta": 106.27}, "sites": [["V", "2a", 0, 0, 0], ["V", "4i", 0.2029, 0, 0.3009], ["V", "4i", 0.2028, 0, 0.8027], ["V", "4i", 0.3981, 0, 0.6019], ["V", "4i", 0.4003, 0, 0.0942], ["Ir", "2c", 0, 0, 0.5]], "relaxed_in": "r²SCAN", "starting_structure": "a guess, made by putting other elements into another crystal's structure, and relaxing or resizing it with learned potentials"}, "ground_state": {"method": "r²SCAN", "program": "dft", "energy_above_hull_meV_per_atom": 0, "magnetic_order": "none"}, "notes_on_the_results": {"notes": ["The plasma frequency is 5.15 eV at 27° from the normal to the bc plane, 4.57 at 27° from c and 4.43 along b, with a root mean square of 4.73.", "The resistivity times λ is 7.01 × 10⁻¹⁶ Ω m² at 37° from the normal to the bc plane, 8.03 along b and 8.35 at 37° from c, with a harmonic mean of 7.76."]}, "run_times": {"this_property": ["r²SCAN single point with band energies, 19 runs (10 atoms, 360 k-points): from 10 s (bands at 165 k-points) to 44 s (bands at 1,254 k-points) on 16 vCPUs (AMD EPYC), summing to 7.2 min.", "BoltzTraP2, band interpolation and Boltzmann transport, 3 runs (10 atoms, 10 bands): from 6 s (165 irreducible k-points) to 16 s (1,234 irreducible k-points) on 4 vCPUs (Intel Xeon), summing to 28 s.", "BoltzTraP2, band interpolation and Boltzmann transport, 2 runs (10 atoms, 10 bands): 43 s (4,016 irreducible k-points) and 5.3 min (11,284 irreducible k-points) on 32 vCPUs (Intel Xeon).", "Together these used 5.2 vCPU-hours."]}}